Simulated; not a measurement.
{"film": "amorphous In–Zn oxide (In:Zn = 1:1)", "defect": "one F in place of an O", "series": "F atoms in place of O in amorphous In–Zn oxide (In:Zn = 1:1), from site to site", "method": "Plane-wave PAW DFT in our DFT code, at the one k-point (¼, ¼, ¼) and at the film's own fixed lattice. r²SCAN found the structures, with the middle of a smooth cutoff at 330 eV in the searches and then at 540 eV. HSE06, DD-PBE0 and HISS are single points at those structures, at 510 eV. DD-PBE0 has 1/ε∞ = 0.248 of exact exchange, by the film's calculated ε∞, and HISS is a double range-separated hybrid. An even number of electrons was relaxed without spin, and then tested for a lower magnetic state in r²SCAN, but not in the hybrids. \"HSE06, relaxed\" is no single point, but has each structure converged again in HSE06. At each charge DFT relaxed starting structures about the site. Where a first round of those gave a form of the wanted sort, with an even number of electrons, a learned potential proposed more. The lowest form of that sort was taken, which needn't be the lowest in the cell. Where hops were searched, it then settled, step by step, into any lower minimum that it reaches with its charge kept, either over less than 0.2 eV or, if that minimum is no hop away, by a way no higher than its lowest hop. The film wasn't annealed about it. At +1 it's the ion F⁻ at the chosen O's site, or within 2.5 Å of it. At −1, r²SCAN searched for a form that traps two further electrons on metals, of which one lies within 4.2 Å of that site or of the ion. Where there is none, or the level (+1/−1) lies over the conduction edge, it's a shallow donor as far as this search shows, and any such trap is at most metastable. Its starts had the ion at or beside its site, so that form and level are for an ion that has had no time to diffuse away. Parting into a neutral vacancy and a distant ion is often lower, and is estimated apart, where both were calculated. That adds the vacancy's formation energy to that of the added ion that is its cell's lowest in r²SCAN, with no interaction or barrier. Charge 0 wasn't searched, since all three traps of one electron that we tested gave it to the band in a larger cell. A hop moves the defect by over 1.5 Å, or changes which anions are bonded to each other. It keeps its charge all the way, and in r²SCAN has a barrier back of at least 0.15 eV. Ways on which the charge leaves for a band weren't aimed at, and don't count. A move of under 2.5 Å counts only if the ion both loses a metal and gains one. Changing places with an O was hardly searched. A hop may only cross the void that it's in, and leaving that can take several times as much, so the lowest doesn't show how mobile it is. Its hops were aimed at places between the film's atoms. Most leave its own site vacant, though an O may move in. Those by way of a second vacancy, which may be far lower, weren't searched. A hop's barrier is r²SCAN's highest saddle over the start, with no zero-point energy or correction for images. Where it has several, those within 0.1 eV of that one were tested too, and some lower ones, as where its prefactor is large. Its rate adds the waiting time over any of them that lengthens the wait by a quarter or more in some method. An untested one may still be the slowest. A rate is along that one way, and counts no time in any minimum but the start. A hop's end may fall further. A single hop may be undone, so these aren't the activation energies of diffusion. Climbing-image nudged elastic bands (NEBs) ran towards the likeliest neighbouring minima. A saddle was sought at each hump, and any that converged was relaxed down both sides, until saddles, or NEBs with no hump, joined the two ends, or a few rounds had run. The lowest hops found are given, with each sort of end in turn. Rates are from harmonic transition-state theory with quantum modes and no thermal expansion, times Skodje and Truhlar's tunnelling factor for a parabolic barrier. A prefactor is one saddle's rate divided by exp(−barrier/kT), so it includes the zero-point energy, which the barrier leaves out. Every method's rate has r²SCAN's prefactor, in which any other mode within 15 cm⁻¹ of zero counts as 15. The modes are the whole cell's, at the lower cutoff. Structures and charges are r²SCAN's. A way that was still unjoined after a few rounds of NEBs was dropped, unless those put it under every joined hop, in which case more were run. In, Ga and Zn count as bonded to O, F or N within 2.65, 2.35 and 2.5 Å, and to Cl within 0.35 more. Two anions are bonded within 2.1 Å, or 2.3 with Cl. A metal's count of O leaves out an added O₂. Its bond to O is broken or made if it passes that length by 0.15 Å on both sides.", "film's_making": "The film is modelled by 7 cubic, periodic and stoichiometric cells of 162 atoms, with no surface and no hydrogen of their own. A learned potential cooled each from a melt, at 10 K/ps from 1,900 to 700 K, at no pressure. 5 more of this film's cells were dropped for beginning to crystallise. r²SCAN relaxed the cells to zero pressure, though a cube keeps a shear stress of about 1 GPa, and aged them: it put a vacancy (neutral, and +2) or a proton at each O, or a hydride beside each metal atom, relaxed, undid that and relaxed again, and kept any form that was over 0.04 eV lower with no O–O or metal–metal bond. A wider search can still find lower ones. A sputtered or ALD film isn't made so, and its structure may differ.", "known_errors": "At 14 sites of seven such defects in two compositions, r²SCAN's search was repeated with about twice the starts and paths. Two, of F and Cl in an O's place, found lower starts and hadn't ended. Of the others' 14 lowest barriers, eight stayed within 0.05 eV, and six fell, by 3 to 23%, so a lower hop is often missed. Converged again in cells four times as large, in r²SCAN at the lower cutoff, 13 barriers moved by 0.06 eV (root mean square; 4% of their mean), and one of them by about 20%. Another, which moves 26 atoms, didn't converge there. At the same structures, 94 r²SCAN barriers, none of them O₂'s, differed in VASP by 0.05 eV (root mean square; 4% of their mean), and the oxide ion's by 9%. Against the RPA at the same structures, 131 barriers of F, Cl, N₂ and the oxide ion differed by 8% in r²SCAN, 4% in HSE06, 5% in DD-PBE0 and 14% in HISS (root mean squares, over their mean of 1.3 eV). These defects' prefactors weren't tested, and nor was the harmonic approximation.", "lab_check": "We know of no measured barrier or rate that is surely this defect's, so these values are unchecked.", "cell": {"atoms": "In36 Zn36 O90", "side_Å": 12.77, "film's_density_g/cm³": 6.32}, "site": "cell 2, site 135 (In4), an O that was chosen at random, apart from its cell's others", "charges": [{"charge": "+1", "start": {"it_is": "a fluoride ion", "its_anions": [{"atom": "F", "its_metals_(and_how_many_O_each_has)": "In at 2.17 Å (4 O), In at 2.27 Å (5 O), In at 2.31 Å (5 O), In at 2.34 Å (5 O)", "Bader_charge_e": -0.8}]}, "search": "18 relaxations at neighbouring places, 23 NEBs and 30 saddles, some of which may be the same", "hops": [{"hop": "F moves to another place", "its_move_Å": 2.13, "its_metals": {"kept": "In2", "lost": "In2", "gained": "Zn"}, "from_its_site_at_the_start_and_the_end_Å": [0.1, 2.2], "an_O_ends_within_1_Å_of_where_it_was": false, "saddles_on_the_way": 2, "film's_change": {"furthest_move": "F by 2.13 Å", "move_over_0.5_Å": "1 F, 3 O, 2 In and 1 Zn", "bonds_broken": "3 In–O and 1 Zn–O", "bonds_made": "3 In–O and 1 Zn–O"}, "saddle": {"its_unstable_mode_moves_most": "O", "its_anions": [{"atom": "F", "its_metals_(and_how_many_O_each_has)": "In at 2.10 Å (5 O), In at 2.15 Å (4 O), Zn at 2.36 Å (4 O)", "Bader_charge_e": -0.8}], "moving_O's_metals": "Zn at 1.92 Å (5 O), In at 2.05 Å (5 O), In at 2.15 Å (4 O)", "atoms_within_3.5_Å_of_the_moving_O_xyz": "O 0.00 0.00 0.00; Zn 0.73 0.57 -1.69; In -1.97 0.47 0.29; In 1.59 -1.30 0.65; O 2.36 -0.74 -1.17; F -0.05 -2.66 0.92; O -2.35 -0.64 -1.54; In -1.29 -2.39 -1.46; O 1.58 -0.78 2.62; O -0.90 1.91 -2.41; O -1.51 2.22 1.79; O 0.14 -0.90 -3.10; O -2.48 -0.51 2.07", "imaginary_wavenumber_cm⁻¹": 80}, "end": {"it_is": "a fluoride ion", "its_anions": [{"atom": "F", "its_metals_(and_how_many_O_each_has)": "In at 2.11 Å (5 O), In at 2.20 Å (4 O), Zn at 2.30 Å (4 O)", "Bader_charge_e": -0.8}]}, "end_over_the_start_eV": {"r²SCAN": 0.65, "HSE06": 0.66, "DD-PBE0": 0.66, "HISS": 0.67, "HSE06, relaxed": 0.67}, "barrier_eV": {"r²SCAN": 0.86, "HSE06": 0.86, "DD-PBE0": 0.87, "HISS": 0.87, "HSE06, relaxed": 0.87}, "barrier's_range_across_methods": {"eV": 0.02, "percent_of_their_mean": 2}, "zero-point_change_eV": 0.02, "rates": {"100 °C": {"prefactor_THz": 2.6, "log10_of_the_rate_per_second": {"r²SCAN": 0.9, "HSE06": 0.7, "DD-PBE0": 0.7, "HISS": 0.6, "HSE06, relaxed": 0.7}, "range_in_decades": 0.2}, "250 °C": {"prefactor_THz": 3.0, "log10_of_the_rate_per_second": {"r²SCAN": 4.2, "HSE06": 4.2, "DD-PBE0": 4.1, "HISS": 4.1, "HSE06, relaxed": 4.1}, "range_in_decades": 0.2}, "400 °C": {"prefactor_THz": 3.2, "log10_of_the_rate_per_second": {"r²SCAN": 6.1, "HSE06": 6.0, "DD-PBE0": 6.0, "HISS": 6.0, "HSE06, relaxed": 6.0}, "range_in_decades": 0.1}}}], "barriers_of_the_other_hops_that_were_found,_in_r²SCAN_at_the_lower_cutoff_eV": [1.44, 1.87, 1.93, 2.52, 2.66], "notes": ["r²SCAN's search also met a minimum 0.41 eV under the start, with the defect 3.0 Å away and 2 of the atoms moved by over 0.5 Å."]}], "note_on_the_runs": "A run of rough relaxations has up to four, with the time of all and the steps of the longest.", "run_times": ["rough r²SCAN relaxations of a search, in our DFT code, 5 runs (162 atoms): 524 to 1,629 s each on 4 vCPUs (AMD EPYC, Intel Xeon).", "rough r²SCAN bands, with their saddles and descents, in our DFT code, 23 runs (162 atoms): 246 to 8,235 s each on 4 vCPUs (AMD EPYC, AMD EPYC 9755, Intel Xeon).", "r²SCAN saddle search and single point, in our DFT code (162 atoms): 241 s on 8 vCPUs (AMD EPYC 9755).", "single points in HSE06, DD-PBE0, HISS, with the search for lower states, in our DFT code, 2 runs (162 atoms): 37 to 42 s each on one H100.", "HSE06 saddle search and single point, in our DFT code (162 atoms): 28 s on one H100.", "r²SCAN relaxation and single point, in our DFT code (162 atoms): 265 s on 8 vCPUs (AMD EPYC 9755).", "HSE06 relaxation and single point, in our DFT code (162 atoms): 25 s on one H100.", "the whole cell's rough r²SCAN force constants, by finite differences, in our DFT code, 2 runs (162 atoms): 175 to 176 s each on one H100."]}